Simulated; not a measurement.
{"material": "P3₁21 Se(10-10) on R-3m Ba₃Nb₂O₈(0001)", "family": "junctions of semiconductors and insulators", "design": {"substrate": "Ba3Nb2O8", "film": "Se", "fit": 1}, "method": "One abrupt interface between two stoichiometric slabs in vacuum, at 0 K, with the film strained to the substrate. Indices are on the axes of each space group's standard setting. Each crystal was relaxed beforehand in r²SCAN+rVV10 in VASP. The learned potential PET-MAD ranked its faces and endings, and with D3 chose the arrangement, and but for magnetic metals and some other magnets set the film's thinning and inner displacements and each slab's far face, which DFT holds as they are. r²SCAN+rVV10 in our DFT code (PAW, 480 eV, dipole correction) relaxed up to 6 Å on each side of the interface, and the same atoms of each slab alone, for up to three pairs of endings. The values are those of the pair with the highest work of separation less the cost of its two cuts, which is the potential's less what the bare slabs gain in DFT. Band edges are those of the unstrained bulk crystals in HSE06, plus any spin–orbit shift from r²SCAN in VASP, lined up by the atoms' potentials in each slab's middle, and followed to the interface along any field there.", "check_against_measurements": {"summary": "The valence offsets were compared with published measurements on 103 pairs, whatever face was measured, and the conduction offsets on 40, many of them derived from measured gaps. They were 0.91 and 0.93 eV off (root mean square). Half of the valence offsets were within 0.38 eV, but 19 missed by over 1 eV, and the worst by 3.9 eV. Sorted afterwards, those with a face that is said to be made neutral by a partly filled plane, or with a warning of a field, did no better than predicting no change, and those with a gap of over 6 eV were about 1.2 eV off. The work and the dipole are unchecked. About a fifth of the library was added after this comparison: most of its magnets, ordered alloys and semimetals, every crystal of over 24 atoms, and those with Pr, Nd or a noble gas.", "properties": {"valence offset": {"bar": "missed, with a mean error in a change of 0.92 eV, against a bar of 0.35 and 1.76 for predicting no change", "least_change_taken_as_resolved": "0.95 eV"}, "conduction offset": {"bar": "missed, with a mean error in a change of 0.70 eV, against a bar of 0.35 and 1.42 for predicting no change", "least_change_taken_as_resolved": "0.95 eV"}}}, "known_limit": "Our DFT code often warns that a k-mesh, which is shifted off Γ, lacks the crystal's symmetry. For 107 bulk crystals with that warning, the HSE06 gaps were within 0.1 eV of VASP's. Its effect on the slabs is untested.", "warnings": ["Nothing tests how far the two crystals would react in time, or whether this interface could be grown. Other faces, endings or oxygen contents can give very different values."], "substrate": {"formula": "Ba3Nb2O8", "space_group": "R-3m", "lattice_lengths_A": [6.006, 6.006, 21.349], "face": "(0001)", "cells_in_the_ending": 1, "outer_planes_before_relaxing": "Ba, O₃ at 0.7 Å, Nb at 1.3 Å, O at 2.6 Å", "on_the_relaxed_bare_face": "each element's outermost atom lies at a depth of 0.0 Å for Ba, 0.5 Å for O and 1.2 Å for Nb", "hse06_gap_eV": 6.19, "r2scan_rvv10_gap_without_spin_orbit_coupling_eV": 5.24, "spin_orbit_coupling_included": true, "bare_ionisation_energy_eV": 5.41, "bare_electron_affinity_eV": -0.78}, "film": {"formula": "Se", "space_group": "P3_121", "lattice_lengths_A": [4.312, 4.312, 5.031], "face": "(10-10)", "cells_in_the_ending": 1, "outer_planes_before_relaxing": "Se, Se at 0.9 Å, Se at 1.7 Å", "note": "The lattice lengths are the unstrained crystal's, and the bare levels the strained film's.", "hse06_gap_eV": 1.57, "r2scan_rvv10_gap_without_spin_orbit_coupling_eV": 1.09, "spin_orbit_coupling_included": true, "bare_ionisation_energy_eV": 5.49, "bare_electron_affinity_eV": 3.91}, "fit": "4 cells of Se(10-10) on 3 of Ba₃Nb₂O₈(0001), with [2-42-3] along [10-10], in 93.7 Å² and 189 atoms; the film is strained by +4.5% and +3.4% in the plane and −3.9% along its normal", "values": {"valence_offset_eV": 1.02, "conduction_offset_eV": -3.59, "work_of_separation_J_per_m2": 0.34, "shortest_distance_across_A": 2.83, "interface_dipole_eV": 1.09, "alignment": "straddling (type I), with the lower conduction edge in Se and the higher valence edge in Se"}, "standard_errors": {}, "definitions": {"valence_offset_eV": "The film's valence edge less the substrate's.", "conduction_offset_eV": "The film's conduction edge less the substrate's.", "work_of_separation_J_per_m2": "The energy to part the interface into two relaxed slabs, with the film still strained.", "shortest_distance_across_A": "The shortest distance between an atom of the substrate and one of the film.", "interface_dipole_eV": "How far joining raises the film's levels against the substrate's, from where a common vacuum level puts them."}, "search": ["the learned potential PET-MAD, with D3's dispersion, relaxed 32 placings, and has a work of separation of 0.45 J/m² for this one", "Ba₃Nb₂O₈ ends, before relaxing and in one cell of its face, in Ba, O₃ at 0.7 Å, Nb at 1.3 Å, O at 2.6 Å", "Se ends, before relaxing and in one cell of its face, in Se, Se at 0.9 Å, Se at 1.7 Å", "Se is chiral, and the search may have laid it in either hand"], "other_endings": [], "bonding": "shortest distance across 2.83 Å (Se–O, the film's atom first); contacts within 1.17 times their covalent radii and 0.7 Å of both atoms' shortest: Se–Ba 5.3 per nm² at 3.43–3.80 Å", "structure": {"cell_A": [[0.0, 10.403, 0.0], [-9.009, -5.201, 0.0], [0.0, 0.0, 56.0]], "symbols": "Ba O O O Nb O Ba O Nb O O O Ba Ba O O O Nb O Ba O Nb O O O Ba Ba O O O Nb O Ba O Nb O O O Ba Ba O O O Nb O Ba O Nb O O O Ba Ba O O O Nb O Ba O Nb O O O Ba Ba O O O Nb O Ba O Nb O O O Ba Ba O O O Nb O Ba O Nb O O O Ba Ba O O O Nb O Ba O Nb O O O Ba Ba O O O Nb O Ba O Nb O O O Ba Se Se Se Se Se Se Se Se Se Se Se Se Se Se Se Se Se Se Se Se Se Se Se Se Se Se Se Se Se Se Se Se Se Se Se Se Se Se Se Se Se Se Se Se Se Se Se Se Se Se Se Se Se Se Se Se Se Se Se Se Se Se Se Se Se Se Se Se Se Se Se Se", "substrate_atoms": 117, "positions_from_the_learned_potential_A": [[-3.01, 5.2, 7.09], [-7.34, 2.22, 7.68], [-4.26, 2.94, 7.69], [-6.42, 5.25, 7.67], [-3.0, 1.73, 8.3], [-2.99, 5.19, 9.53], [-6.01, 3.48, 9.74], [-3.0, 1.7, 10.15], [-9.01, -5.2, 11.37], [-4.51, 4.33, 11.99], [-7.5, 4.33, 11.99], [-6.01, 1.74, 11.99], [-3.0, 1.73, 12.68], [-6.01, 3.47, 14.08], [-4.5, 0.87, 14.77], [-1.51, 0.87, 14.77], [-3.0, 3.46, 14.77], [-9.01, 5.2, 15.4], [-6.01, 3.47, 16.64], [-3.0, 1.73, 16.94], [-6.01, 0.0, 17.24], [-6.01, 3.47, 18.48], [-1.51, 2.6, 19.1], [-4.5, 2.6, 19.1], [-3.0, 0.01, 19.1], [-6.01, 0.0, 19.8], [-3.0, 1.73, 21.19], [-4.5, 4.34, 21.89], [-7.51, 4.34, 21.89], [-6.01, 1.73, 21.89], [-6.0, 3.46, 22.53], [-3.25, 1.58, 23.69], [-5.9, 0.09, 24.15], [-6.04, 3.34, 24.36], [-3.0, 1.75, 25.52], [-4.59, 1.23, 26.31], [-1.69, 0.58, 26.07], [-2.57, 3.47, 26.04], [-5.95, 3.5, 26.87], [-6.01, -0.0, 7.09], [-1.33, 2.22, 7.68], [-7.26, -2.26, 7.69], [-0.41, 5.25, 7.67], [-6.01, 6.93, 8.3], [-6.0, -0.01, 9.53], [-0.01, 3.48, 9.74], [-6.0, 6.9, 10.15], [-3.0, 5.2, 11.37], [-7.51, -0.87, 11.99], [-1.5, 4.33, 11.99], [-9.01, -3.46, 11.99], [-6.01, 6.94, 12.68], [-0.0, 3.47, 14.08], [-7.5, 6.07, 14.77], [-4.51, 6.07, 14.77], [-6.01, -1.74, 14.77], [-3.0, 5.2, 15.4], [-0.0, 3.47, 16.64], [-6.01, 6.94, 16.94], [-9.01, 5.2, 17.24], [-9.01, -1.73, 18.48], [-4.51, 7.8, 19.1], [-7.5, -2.6, 19.1], [-6.01, 5.21, 19.1], [-9.01, 5.2, 19.8], [-6.01, 6.94, 21.19], [-7.5, -0.86, 21.89], [-1.51, 4.34, 21.89], [-9.01, -3.48, 21.89], [-9.01, -1.74, 22.52], [-6.25, -3.56, 23.7], [-8.88, -5.1, 24.14], [-0.08, 3.34, 24.35], [-6.01, -3.45, 25.54], [-7.62, -3.95, 26.28], [-4.72, 5.74, 26.06], [-5.6, -1.74, 26.1], [-0.01, 3.46, 26.84], [-0.0, -0.0, 7.09], [-4.34, 7.42, 7.68], [-1.26, 8.14, 7.69], [-3.41, 0.05, 7.67], [-0.0, 6.93, 8.3], [-9.0, 5.19, 9.53], [-3.01, -1.72, 9.74], [-9.0, 1.7, 10.15], [-6.01, 0.0, 11.37], [-1.51, 9.53, 11.99], [-4.5, -0.87, 11.99], [-3.0, 6.94, 11.99], [-9.01, 1.73, 12.68], [-3.0, 8.67, 14.08], [-1.5, 6.07, 14.77], [-7.51, 0.87, 14.77], [-9.01, 3.46, 14.77], [-6.01, -0.0, 15.4], [-3.0, 8.67, 16.64], [-9.01, 1.73, 16.94], [-3.0, 5.2, 17.24], [-3.0, 8.67, 18.48], [-7.51, 2.6, 19.1], [-1.5, 7.8, 19.1], [-9.01, 0.01, 19.1], [-3.0, 5.2, 19.8], [-0.0, 6.94, 21.19], [-1.5, 9.54, 21.89], [-4.51, -0.86, 21.89], [-3.0, 6.93, 21.89], [-3.0, 8.67, 22.52], [-0.29, 6.88, 23.72], [-2.88, 5.35, 24.15], [-3.11, 8.56, 24.35], [-0.01, 6.98, 25.56], [-1.63, 6.58, 26.34], [-7.78, 0.52, 26.05], [-8.47, 3.46, 26.1], [-3.05, -1.61, 26.84], [-3.17, -0.55, 48.91], [-5.38, -0.24, 48.15], [-6.14, -2.34, 47.27], [-4.26, 1.38, 45.25], [-4.22, -2.14, 44.43], [-7.25, -0.36, 43.62], [-3.14, -0.58, 41.68], [-5.34, -0.18, 40.85], [-6.13, -2.31, 40.03], [-4.26, 1.37, 38.09], [-4.22, -2.14, 37.26], [-7.25, -0.36, 36.44], [-3.14, -0.58, 34.5], [-5.34, -0.18, 33.64], [-6.12, -2.31, 32.89], [-4.15, 1.38, 30.87], [-4.03, -2.16, 30.18], [-7.01, -0.49, 29.35], [-7.68, -3.15, 48.91], [-0.88, 2.36, 48.15], [-1.64, 0.26, 47.27], [-8.77, -1.22, 45.25], [-8.72, -4.74, 44.43], [-2.75, 2.24, 43.62], [-7.64, -3.18, 41.68], [-0.84, 2.42, 40.85], [-1.62, 0.29, 40.03], [-8.77, -1.23, 38.09], [-8.72, -4.74, 37.26], [-2.75, 2.24, 36.44], [-7.64, -3.18, 34.5], [-0.85, 2.43, 33.65], [-1.61, 0.31, 32.88], [-8.63, -1.35, 30.85], [-8.64, -4.79, 29.84], [-2.84, 2.41, 29.13], [-0.92, 5.95, 48.91], [-3.13, 6.26, 48.15], [-3.89, 4.16, 47.27], [-2.01, 7.88, 45.25], [-1.96, 4.37, 44.43], [-5.0, 6.14, 43.62], [-0.89, 5.92, 41.68], [-3.09, 6.32, 40.85], [-3.88, 4.19, 40.03], [-2.01, 7.87, 38.09], [-1.96, 4.37, 37.26], [-5.0, 6.14, 36.44], [-0.89, 5.92, 34.5], [-3.09, 6.34, 33.64], [-3.88, 4.23, 32.87], [-1.79, 7.79, 30.9], [-1.83, 4.38, 29.95], [-4.91, 6.23, 29.24], [-5.42, 3.35, 48.91], [-7.64, 3.66, 48.15], [-8.39, 1.56, 47.27], [-6.51, 5.28, 45.25], [-6.47, 1.77, 44.43], [-0.5, 8.74, 43.62], [-5.39, 3.32, 41.68], [-7.6, 3.72, 40.85], [-8.38, 1.59, 40.03], [-6.52, 5.27, 38.09], [-6.47, 1.77, 37.26], [-0.5, 8.74, 36.44], [-5.39, 3.32, 34.5], [-7.59, 3.71, 33.65], [-8.35, 1.57, 32.89], [-6.45, 5.24, 30.76], [-6.36, 1.7, 30.06], [-0.39, 8.68, 29.16]], "relaxed_positions_A": [[-3.01, 5.2, 7.09], [-7.34, 2.22, 7.68], [-4.26, 2.94, 7.69], [-6.42, 5.25, 7.67], [-3.0, 1.73, 8.3], [-2.99, 5.19, 9.53], [-6.01, 3.48, 9.74], [-3.0, 1.7, 10.15], [-9.01, -5.2, 11.37], [-4.51, 4.33, 11.99], [-7.5, 4.33, 11.99], [-6.01, 1.74, 11.99], [-3.0, 1.73, 12.68], [-6.01, 3.47, 14.08], [-4.5, 0.87, 14.77], [-1.51, 0.87, 14.77], [-3.0, 3.46, 14.77], [-9.01, 5.2, 15.4], [-6.01, 3.47, 16.64], [-3.0, 1.73, 16.94], [-6.01, 0.0, 17.24], [-6.01, 3.47, 18.48], [-1.51, 2.6, 19.1], [-4.5, 2.6, 19.1], [-3.0, 0.01, 19.1], [-6.01, 0.0, 19.8], [-3.0, 1.73, 21.19], [-4.5, 4.34, 21.89], [-7.51, 4.34, 21.89], [-6.01, 1.73, 21.89], [-6.0, 3.46, 22.51], [-3.36, 1.68, 23.74], [-5.89, 0.07, 24.1], [-6.11, 3.39, 24.36], [-2.99, 1.75, 25.54], [-4.52, 1.16, 26.41], [-1.67, 0.56, 26.02], [-2.59, 3.45, 26.16], [-5.89, 3.51, 26.82], [-6.01, -0.0, 7.09], [-1.33, 2.22, 7.68], [-7.26, -2.26, 7.69], [-0.41, 5.25, 7.67], [-6.01, 6.93, 8.3], [-6.0, -0.01, 9.53], [-0.01, 3.48, 9.74], [-6.0, 6.9, 10.15], [-3.0, 5.2, 11.37], [-7.51, -0.87, 11.99], [-1.5, 4.33, 11.99], [-9.01, -3.46, 11.99], [-6.01, 6.94, 12.68], [0.0, 3.47, 14.08], [-7.5, 6.07, 14.77], [-4.51, 6.07, 14.77], [-6.01, -1.74, 14.77], [-3.0, 5.2, 15.4], [0.0, 3.47, 16.64], [-6.01, 6.94, 16.94], [-9.01, 5.2, 17.24], [-9.01, -1.73, 18.48], [-4.51, 7.8, 19.1], [-7.5, -2.6, 19.1], [-6.01, 5.21, 19.1], [-9.01, 5.2, 19.8], [-6.01, 6.94, 21.19], [-7.5, -0.86, 21.89], [-1.51, 4.34, 21.89], [-9.01, -3.48, 21.89], [-9.01, -1.74, 22.5], [-6.27, -3.57, 23.74], [-8.84, -5.19, 24.1], [-0.14, 3.39, 24.34], [-6.03, -3.46, 25.57], [-7.62, -4.0, 26.31], [-4.69, 5.79, 26.13], [-5.71, -1.74, 26.16], [0.04, 3.47, 26.77], [-0.0, -0.0, 7.09], [-4.34, 7.42, 7.68], [-1.26, 8.14, 7.69], [-3.41, 0.05, 7.67], [-0.0, 6.93, 8.3], [-9.0, 5.19, 9.53], [-3.01, -1.72, 9.74], [-9.0, 1.7, 10.15], [-6.01, 0.0, 11.37], [-1.51, 9.53, 11.99], [-4.5, -0.87, 11.99], [-3.0, 6.94, 11.99], [-9.01, 1.73, 12.68], [-3.0, 8.67, 14.08], [-1.5, 6.07, 14.77], [-7.51, 0.87, 14.77], [-9.01, 3.46, 14.77], [-6.01, 0.0, 15.4], [-3.0, 8.67, 16.64], [-9.01, 1.73, 16.94], [-3.0, 5.2, 17.24], [-3.0, 8.67, 18.48], [-7.51, 2.6, 19.1], [-1.5, 7.8, 19.1], [-9.01, 0.01, 19.1], [-3.0, 5.2, 19.8], [0.0, 6.94, 21.19], [-1.5, 9.54, 21.89], [-4.51, -0.86, 21.89], [-3.0, 6.93, 21.89], [-3.01, 8.67, 22.51], [-0.31, 7.13, 23.8], [-2.88, 5.34, 24.14], [-3.2, 8.57, 24.34], [-0.01, 7.03, 25.63], [-1.61, 6.57, 26.41], [-7.77, 0.53, 26.02], [-8.47, 3.46, 26.34], [-3.12, -1.58, 26.78], [-3.16, -0.63, 48.75], [-5.37, -0.32, 47.99], [-6.13, -2.42, 47.11], [-4.25, 1.3, 45.09], [-4.21, -2.22, 44.27], [-7.24, -0.44, 43.46], [-3.13, -0.66, 41.52], [-5.33, -0.27, 40.69], [-6.12, -2.39, 39.87], [-4.25, 1.29, 37.93], [-4.21, -2.22, 37.1], [-7.24, -0.44, 36.28], [-3.13, -0.66, 34.34], [-5.34, -0.25, 33.51], [-6.1, -2.39, 32.72], [-4.12, 1.41, 30.79], [-4.04, -2.14, 30.14], [-7.04, -0.38, 29.26], [-7.67, -3.23, 48.75], [-0.87, 2.28, 47.99], [-1.63, 0.18, 47.11], [-8.76, -1.3, 45.09], [-8.71, -4.82, 44.27], [-2.74, 2.16, 43.46], [-7.63, -3.26, 41.52], [-0.83, 2.34, 40.69], [-1.61, 0.21, 39.87], [-8.76, -1.31, 37.93], [-8.71, -4.82, 37.1], [-2.74, 2.16, 36.28], [-7.63, -3.26, 34.34], [-0.84, 2.35, 33.51], [-1.58, 0.21, 32.71], [-8.64, -1.29, 30.77], [-8.65, -4.79, 29.82], [-2.89, 2.52, 29.01], [-0.91, 5.87, 48.75], [-3.12, 6.18, 47.99], [-3.88, 4.08, 47.11], [-2.0, 7.8, 45.09], [-1.95, 4.29, 44.27], [-4.99, 6.06, 43.46], [-0.88, 5.84, 41.52], [-3.08, 6.24, 40.69], [-3.87, 4.11, 39.87], [-2.0, 7.79, 37.93], [-1.95, 4.29, 37.1], [-4.99, 6.06, 36.28], [-0.88, 5.84, 34.34], [-3.09, 6.27, 33.53], [-3.85, 4.15, 32.71], [-1.77, 7.8, 30.8], [-1.87, 4.45, 29.91], [-4.95, 6.28, 29.17], [-5.41, 3.27, 48.75], [-7.63, 3.58, 47.99], [-8.38, 1.48, 47.11], [-6.5, 5.2, 45.09], [-6.46, 1.69, 44.27], [-0.49, 8.66, 43.46], [-5.38, 3.24, 41.52], [-7.59, 3.64, 40.69], [-8.37, 1.51, 39.87], [-6.51, 5.19, 37.93], [-6.46, 1.69, 37.1], [-0.49, 8.66, 36.28], [-5.38, 3.24, 34.34], [-7.59, 3.64, 33.52], [-8.33, 1.49, 32.73], [-6.45, 5.26, 30.74], [-6.37, 1.77, 30.06], [-0.38, 8.71, 29.01]], "largest_force_eV_per_A": 0.074}, "run_times": ["structure search with the learned potential PET-MAD and D3 (189 atoms): 326 s on 16 vCPUs (AMD EPYC).", "r²SCAN+rVV10 potentials and edges of a bulk crystal in our DFT code, 2 runs (3 to 13 atoms): 6 to 14 s each on 16 vCPUs (AMD EPYC, Intel Xeon).", "HSE06 band edges of a bulk crystal in our DFT code, 2 runs (3 to 13 atoms): 11 to 12 s each on 16 vCPUs (AMD EPYC).", "r²SCAN+rVV10 relaxation of a slab in our DFT code, 3 runs (72 to 189 atoms): 69 to 884 s each on 16 vCPUs (Intel Xeon).", "r²SCAN+rVV10 single point of a slab in our DFT code (189 atoms): 419 s on 60 vCPUs (Intel Xeon).", "r²SCAN+rVV10 single point of a slab in our DFT code, 2 runs (72 to 117 atoms): 79 to 89 s each on 16 vCPUs (AMD EPYC, Intel Xeon)."]}